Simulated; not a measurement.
{"series": "Adsorption of HI on monoclinic HfO₂(-111)", "what_changes": "how the surface is ended", "about": "These values are gathered from the members' own records, and the series may have further members that aren't given here. A pair of members is compared in the methods that have both. The methods disagree on it if two put it in opposite orders, each by more than any stated margin, and it's otherwise too close to tell if one is within that margin. Signs are counted likewise. A percentage is null where the mean size is within the margin. Agreement between methods doesn't show that they're right.", "quantities": [{"quantity": "adsorption energy, in eV", "methods_and_checks": ["Plane-wave PAW DFT, with one adsorbate in a periodic slab's cell. A learned potential proposed the poses, r²SCAN+rVV10 relaxed the best, and the other functionals took its lowest structure, which they relaxed again on metals and left as it was elsewhere, so another form may be lower in them. Each value is for the lowest structure found in which the adsorbate stays whole, counted from the clean slab and the free adsorbate, and is negative for binding. A member that reacted in every start, or in effect in its lowest structure, is missing. Reactions weren't searched for and no barrier was calculated, so a member with no remark on a lower product may be only metastable too. Members can also differ in their cell, as each one's coverage shows, and unlike surfaces in their slab's thickness and in how fully they're ended."], "members": [{"member": "bare monoclinic HfO₂(-111)", "note": "0.8 per nm²; I bonded to the surface's Hf at 3.31 Å; the search also met a lower product of a reaction, at -2.27 eV in r²SCAN+rVV10; its class is unchecked against measurements", "r²SCAN+rVV10": -0.56, "rev-vdW-DF2": -0.47, "RPBE-D3": -0.42, "HSE06-D3": -0.65, "ωB97M-V": -0.58}, {"member": "fluorinated monoclinic HfO₂(-111), with 18.3 F per nm²", "note": "0.8 per nm²; I partly bonded to the surface's Hf at 3.55 Å, with 1 Hf–F bond of the slab opened; counted from a metastable form of the clean slab; its class is unchecked against measurements", "r²SCAN+rVV10": -0.39, "rev-vdW-DF2": -0.29, "RPBE-D3": -0.21, "HSE06-D3": -0.5, "ωB97M-V": -0.39}, {"member": "hydroxylated monoclinic HfO₂(-111), with 2.3 terminal OH and 2.3 bridging OH per nm²", "note": "0.8 per nm²; I bonded to the surface's Hf at 3.34 Å; the search also met a lower product of a reaction, at -1.68 eV in r²SCAN+rVV10; its class is unchecked against measurements", "r²SCAN+rVV10": -0.56, "rev-vdW-DF2": -0.46, "RPBE-D3": -0.43, "HSE06-D3": -0.65, "ωB97M-V": -0.58}], "agreement": {"margin": 0.05, "all methods": {"on_each_member's_sign": {"agree": 3, "disagree": 0}, "on_each_pair's_order": {"agree": 2, "disagree": 0, "too_close_to_tell": 1}}, "rev-vdW-DF2 against r²SCAN+rVV10": {"on_each_member's_sign": {"agree": 3, "disagree": 0}, "on_each_pair's_order": {"agree": 2, "disagree": 0, "too_close_to_tell": 1}, "mean_difference": 0.0967, "mean_absolute_difference_as_percent_of_the_mean_size": 19.2, "mean_absolute_difference_in_changes_between_members_as_percent_of_their_mean_size": 5.9}, "RPBE-D3 against r²SCAN+rVV10": {"on_each_member's_sign": {"agree": 3, "disagree": 0}, "on_each_pair's_order": {"agree": 2, "disagree": 0, "too_close_to_tell": 1}, "mean_difference": 0.15, "mean_absolute_difference_as_percent_of_the_mean_size": 29.8, "mean_absolute_difference_in_changes_between_members_as_percent_of_their_mean_size": 29.4}, "HSE06-D3 against r²SCAN+rVV10": {"on_each_member's_sign": {"agree": 3, "disagree": 0}, "on_each_pair's_order": {"agree": 2, "disagree": 0, "too_close_to_tell": 1}, "mean_difference": -0.0967, "mean_absolute_difference_as_percent_of_the_mean_size": 19.2, "mean_absolute_difference_in_changes_between_members_as_percent_of_their_mean_size": 11.8}, "ωB97M-V against r²SCAN+rVV10": {"on_each_member's_sign": {"agree": 3, "disagree": 0}, "on_each_pair's_order": {"agree": 2, "disagree": 0, "too_close_to_tell": 1}, "mean_difference": -0.0133, "mean_absolute_difference_as_percent_of_the_mean_size": 2.6, "mean_absolute_difference_in_changes_between_members_as_percent_of_their_mean_size": 11.8}}}]}